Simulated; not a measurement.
{"material": "P4₂/nmc ZrO₂(100) on Cmc2₁ Ca₃Ti₂O₇(100)", "family": "junctions of semiconductors and insulators", "design": {"substrate": "Ca3Ti2O7", "film": "ZrO2 P4_2/nmc", "fit": 1}, "method": "One abrupt interface between two stoichiometric slabs in vacuum, at 0 K, with the film strained to the substrate. Indices are on the axes of each space group's standard setting. Each crystal was relaxed beforehand in r²SCAN+rVV10 in VASP. The learned potential PET-MAD ranked its faces and endings, and with D3 chose the arrangement, and but for magnetic metals and some other magnets set the film's thinning and inner displacements and each slab's far face, which DFT holds as they are. r²SCAN+rVV10 in our DFT code (PAW, 480 eV, dipole correction) relaxed up to 6 Å on each side of the interface, and the same atoms of each slab alone, for up to three pairs of endings. The values are those of the pair with the highest work of separation less the cost of its two cuts, which is the potential's less what the bare slabs gain in DFT. Band edges are those of the unstrained bulk crystals in HSE06, plus any spin–orbit shift from r²SCAN in VASP, lined up by the atoms' potentials in each slab's middle, and followed to the interface along any field there.", "check_against_measurements": {"summary": "The valence offsets were compared with published measurements on 103 pairs, whatever face was measured, and the conduction offsets on 40, many of them derived from measured gaps. They were 0.91 and 0.93 eV off (root mean square). Half of the valence offsets were within 0.38 eV, but 19 missed by over 1 eV, and the worst by 3.9 eV. Sorted afterwards, those with a face that is said to be made neutral by a partly filled plane, or with a warning of a field, did no better than predicting no change, and those with a gap of over 6 eV were about 1.2 eV off. The work and the dipole are unchecked. About a fifth of the library was added after this comparison: most of its magnets, ordered alloys and semimetals, every crystal of over 24 atoms, and those with Pr, Nd or a noble gas.", "properties": {"valence offset": {"bar": "missed, with a mean error in a change of 0.92 eV, against a bar of 0.35 and 1.76 for predicting no change", "least_change_taken_as_resolved": "0.95 eV"}, "conduction offset": {"bar": "missed, with a mean error in a change of 0.70 eV, against a bar of 0.35 and 1.42 for predicting no change", "least_change_taken_as_resolved": "0.95 eV"}}}, "known_limit": "Our DFT code often warns that a k-mesh, which is shifted off Γ, lacks the crystal's symmetry. For 107 bulk crystals with that warning, the HSE06 gaps were within 0.1 eV of VASP's. Its effect on the slabs is untested.", "warnings": ["Nothing tests how far the two crystals would react in time, or whether this interface could be grown. Other faces, endings or oxygen contents can give very different values."], "substrate": {"formula": "Ca3Ti2O7", "space_group": "Cmc2_1", "lattice_lengths_A": [19.41, 5.4, 5.436], "face": "(100)", "cells_in_the_ending": 1, "outer_planes_before_relaxing": "Ca₂O₂, Ti₂O₂ at 1.8 Å, O₂ at 2.2 Å", "on_the_relaxed_bare_face": "each element's outermost atom lies at a depth of 0.0 Å for O, 0.2 Å for Ca and 1.9 Å for Ti", "hse06_gap_eV": 4.03, "r2scan_rvv10_gap_without_spin_orbit_coupling_eV": 2.87, "spin_orbit_coupling_included": false, "bare_ionisation_energy_eV": 5.39, "bare_electron_affinity_eV": 1.35}, "film": {"formula": "ZrO2", "space_group": "P4_2/nmc", "lattice_lengths_A": [3.596, 3.596, 5.201], "face": "(100)", "cells_in_the_ending": 1, "outer_planes_before_relaxing": "ZrO₂, ZrO₂ at 1.8 Å", "on_the_relaxed_bare_face": "each element's outermost atom lies at a depth of 0.0 Å for O and 0.4 Å for Zr", "note": "The lattice lengths are the unstrained crystal's, and the bare levels the strained film's.", "hse06_gap_eV": 5.69, "r2scan_rvv10_gap_without_spin_orbit_coupling_eV": 4.58, "spin_orbit_coupling_included": true, "bare_ionisation_energy_eV": 7.31, "bare_electron_affinity_eV": 1.62}, "fit": "3 cells of ZrO₂(100) on 2 of Ca₃Ti₂O₇(100), with [001] along [010], in 58.7 Å² and 195 atoms; the film is strained by +3.8% and +0.8% in the plane and −0.9% along its normal", "values": {"valence_offset_eV": 0.3, "conduction_offset_eV": 1.96, "work_of_separation_J_per_m2": 1.37, "shortest_distance_across_A": 2.08, "interface_dipole_eV": 2.22, "alignment": "staggered (type II), with the lower conduction edge in Ca₃Ti₂O₇ and the higher valence edge in ZrO₂"}, "standard_errors": {}, "definitions": {"valence_offset_eV": "The film's valence edge less the substrate's.", "conduction_offset_eV": "The film's conduction edge less the substrate's.", "work_of_separation_J_per_m2": "The energy to part the interface into two relaxed slabs, with the film still strained.", "shortest_distance_across_A": "The shortest distance between an atom of the substrate and one of the film.", "interface_dipole_eV": "How far joining raises the film's levels against the substrate's, from where a common vacuum level puts them."}, "search": ["the learned potential PET-MAD, with D3's dispersion, relaxed 32 placings, and has a work of separation of 1.43 J/m² for this one", "Ca₃Ti₂O₇ ends, before relaxing and in one cell of its face, in Ca₂O₂, Ti₂O₂ at 1.8 Å, O₂ at 2.2 Å", "ZrO₂ ends, before relaxing and in one cell of its face, in ZrO₂, ZrO₂ at 1.8 Å"], "other_endings": [], "bonding": "shortest distance across 2.08 Å (Zr–O, the film's atom first); contacts within 1.17 times their covalent radii and 0.7 Å of both atoms' shortest: Zr–O 5.1 per nm² at 2.08–2.26 Å, O–Ca 8.5 per nm² at 2.27–2.66 Å", "structure": {"cell_A": [[5.4, 0.0, 0.0], [0.0, 10.871, 0.0], [0.0, 0.0, 50.4]], "symbols": "O O Ca Ca O O Ti Ti O O Ca Ca O O O O Ti Ti O O Ca Ca O O O O Ca Ca O O Ti Ti O O Ca Ca O O O O Ti Ti O O Ca Ca O O O O Ca Ca O O Ti Ti O O Ca Ca O O O O Ti Ti O O Ca Ca O O O O Ca Ca O O Ti Ti O O Ca Ca O O O O Ti Ti O O Ca Ca O O Zr O O Zr O O Zr O O Zr O O Zr O O Zr O O Zr O O Zr O O Zr O O Zr O O Zr O O Zr O O Zr O O Zr O O Zr O O Zr O O Zr O O Zr O O Zr O O Zr O O Zr O O Zr O O Zr O O Zr O O Zr O O Zr O O Zr O O Zr O O Zr O O Zr O O Zr O O Zr O O Zr O O", "substrate_atoms": 96, "positions_from_the_learned_potential_A": [[1.7, 2.78, 6.53], [3.7, 0.07, 6.54], [1.46, 0.46, 6.75], [3.95, 3.18, 6.75], [0.25, 4.52, 8.16], [5.15, 1.8, 8.16], [1.35, 2.98, 8.39], [4.05, 0.26, 8.39], [2.46, 1.29, 8.69], [2.95, 4.01, 8.69], [4.04, 2.73, 10.35], [1.36, 0.01, 10.35], [4.43, 0.29, 10.34], [0.97, 3.01, 10.34], [2.91, 4.06, 11.96], [2.49, 1.34, 11.96], [4.05, 0.23, 12.26], [1.35, 2.95, 12.26], [5.19, 1.77, 12.5], [0.21, 4.49, 12.5], [4.01, 3.12, 13.97], [1.39, 0.41, 13.97], [3.71, 0.1, 14.16], [1.69, 2.82, 14.16], [4.39, 2.82, 16.2], [1.01, 0.1, 16.2], [4.09, 0.41, 16.39], [1.31, 3.12, 16.39], [2.91, 4.49, 17.86], [2.49, 1.77, 17.86], [4.05, 2.95, 18.1], [1.35, 0.23, 18.1], [5.19, 1.34, 18.4], [0.21, 4.06, 18.4], [1.35, 2.75, 20.07], [4.07, 10.87, 20.05], [1.71, 0.31, 20.12], [3.67, 2.94, 20.05], [0.15, 4.1, 21.62], [5.1, 1.32, 21.75], [1.3, 0.14, 22.01], [4.1, 2.94, 21.91], [2.41, 1.76, 22.37], [2.84, 4.42, 22.11], [1.52, 3.34, 23.8], [3.8, 0.68, 23.75], [0.62, 10.72, 23.94], [4.53, 3.11, 23.91], [1.7, 8.22, 6.53], [3.7, 5.5, 6.54], [1.46, 5.89, 6.75], [3.95, 8.62, 6.75], [0.25, 9.96, 8.16], [5.15, 7.24, 8.16], [1.35, 8.41, 8.39], [4.05, 5.7, 8.39], [2.46, 6.73, 8.69], [2.95, 9.45, 8.69], [4.04, 8.17, 10.35], [1.36, 5.44, 10.35], [4.43, 5.73, 10.34], [0.97, 8.44, 10.34], [2.91, 9.5, 11.96], [2.49, 6.78, 11.96], [4.05, 5.66, 12.26], [1.35, 8.38, 12.26], [5.19, 7.2, 12.5], [0.21, 9.92, 12.5], [4.01, 8.56, 13.97], [1.39, 5.84, 13.97], [3.71, 5.54, 14.16], [1.69, 8.26, 14.16], [4.39, 8.26, 16.2], [1.01, 5.54, 16.2], [4.09, 5.84, 16.39], [1.31, 8.56, 16.39], [2.91, 9.92, 17.86], [2.49, 7.2, 17.86], [4.05, 8.38, 18.1], [1.35, 5.66, 18.1], [5.19, 6.78, 18.4], [0.21, 9.5, 18.4], [1.35, 8.15, 20.0], [4.06, 5.44, 19.96], [1.76, 5.71, 19.95], [3.66, 8.54, 20.03], [0.22, 9.45, 21.65], [5.17, 6.79, 21.46], [1.37, 5.71, 21.89], [4.1, 8.28, 21.97], [2.51, 7.24, 22.01], [2.86, 9.91, 22.42], [1.41, 8.41, 23.7], [4.17, 5.56, 23.54], [1.05, 5.85, 23.64], [4.47, 7.82, 23.87], [4.65, 3.39, 43.51], [3.52, 5.2, 43.87], [0.61, 5.21, 43.81], [2.02, 5.2, 42.32], [3.2, 3.39, 42.06], [0.58, 3.4, 41.99], [5.19, 3.4, 40.06], [4.27, 5.21, 40.06], [1.55, 5.21, 40.24], [2.59, 5.21, 38.42], [3.6, 3.39, 38.41], [0.9, 3.4, 38.41], [5.27, 3.39, 36.63], [4.27, 5.2, 36.63], [1.56, 5.2, 36.63], [2.59, 5.21, 34.85], [3.6, 3.39, 34.85], [0.9, 3.4, 34.85], [5.27, 3.39, 33.07], [4.27, 5.2, 33.07], [1.56, 5.2, 33.07], [2.59, 5.21, 31.29], [3.6, 3.39, 31.29], [0.9, 3.4, 31.29], [5.23, 3.47, 29.61], [4.25, 5.25, 29.58], [1.57, 5.22, 29.46], [2.23, 5.19, 27.4], [3.46, 3.44, 27.61], [0.74, 3.32, 27.83], [4.96, 3.34, 26.13], [4.05, 5.33, 25.8], [1.32, 4.48, 25.77], [4.65, 7.02, 43.51], [3.52, 8.83, 43.87], [0.61, 8.83, 43.81], [2.02, 8.83, 42.32], [3.2, 7.02, 42.06], [0.58, 7.02, 41.99], [5.19, 7.02, 40.06], [4.27, 8.83, 40.06], [1.55, 8.83, 40.24], [2.59, 8.83, 38.42], [3.6, 7.02, 38.41], [0.9, 7.02, 38.41], [5.27, 7.01, 36.63], [4.27, 8.83, 36.63], [1.56, 8.82, 36.63], [2.59, 8.83, 34.85], [3.6, 7.02, 34.85], [0.9, 7.02, 34.85], [5.27, 7.01, 33.07], [4.27, 8.83, 33.07], [1.56, 8.82, 33.07], [2.59, 8.83, 31.29], [3.6, 7.02, 31.29], [0.9, 7.02, 31.29], [5.3, 6.98, 29.54], [4.28, 8.79, 29.42], [1.57, 8.68, 29.49], [2.51, 9.04, 27.71], [3.26, 7.11, 27.45], [0.59, 6.68, 27.57], [4.78, 7.36, 26.07], [3.97, 9.26, 26.1], [1.14, 8.74, 25.96], [4.65, 10.64, 43.51], [3.52, 1.58, 43.87], [0.61, 1.58, 43.81], [2.02, 1.58, 42.32], [3.2, 10.64, 42.06], [0.58, 10.64, 41.99], [5.19, 10.64, 40.06], [4.27, 1.58, 40.06], [1.55, 1.58, 40.24], [2.59, 1.58, 38.42], [3.6, 10.64, 38.41], [0.9, 10.64, 38.41], [5.27, 10.64, 36.63], [4.27, 1.58, 36.63], [1.56, 1.57, 36.63], [2.59, 1.58, 34.85], [3.6, 10.64, 34.85], [0.9, 10.64, 34.85], [5.27, 10.64, 33.07], [4.27, 1.58, 33.07], [1.56, 1.57, 33.07], [2.59, 1.58, 31.29], [3.6, 10.64, 31.29], [0.9, 10.64, 31.29], [5.16, 10.72, 29.55], [4.27, 1.66, 29.65], [1.55, 1.57, 29.53], [2.41, 1.64, 27.64], [3.44, 10.78, 28.12], [0.93, 10.66, 27.78], [0.13, 10.7, 25.95], [4.07, 1.36, 26.0], [1.29, 1.67, 25.89]], "relaxed_positions_A": [[1.7, 2.78, 6.53], [3.7, 0.07, 6.54], [1.46, 0.46, 6.75], [3.95, 3.18, 6.75], [0.25, 4.52, 8.16], [5.15, 1.8, 8.16], [1.35, 2.98, 8.39], [4.05, 0.26, 8.39], [2.46, 1.29, 8.69], [2.95, 4.01, 8.69], [4.04, 2.73, 10.35], [1.36, 0.01, 10.35], [4.43, 0.29, 10.34], [0.97, 3.01, 10.34], [2.91, 4.06, 11.96], [2.49, 1.34, 11.96], [4.05, 0.23, 12.26], [1.35, 2.95, 12.26], [5.19, 1.77, 12.5], [0.21, 4.49, 12.5], [4.01, 3.12, 13.97], [1.39, 0.41, 13.97], [3.71, 0.1, 14.16], [1.69, 2.82, 14.16], [4.39, 2.82, 16.2], [1.01, 0.1, 16.2], [4.09, 0.41, 16.39], [1.31, 3.12, 16.39], [2.91, 4.49, 17.86], [2.49, 1.77, 17.86], [4.05, 2.95, 18.1], [1.35, 0.23, 18.1], [5.19, 1.34, 18.4], [0.21, 4.06, 18.4], [1.34, 2.73, 20.08], [4.07, 10.86, 20.06], [1.7, 0.3, 20.12], [3.67, 2.94, 20.05], [0.15, 4.1, 21.63], [5.1, 1.32, 21.76], [1.3, 0.14, 22.02], [4.1, 2.94, 21.91], [2.4, 1.76, 22.37], [2.84, 4.42, 22.11], [1.54, 3.35, 23.82], [3.78, 0.68, 23.77], [0.62, 10.73, 23.93], [4.51, 3.12, 23.92], [1.7, 8.22, 6.53], [3.7, 5.5, 6.54], [1.46, 5.89, 6.75], [3.95, 8.62, 6.75], [0.25, 9.96, 8.16], [5.15, 7.24, 8.16], [1.35, 8.41, 8.39], [4.05, 5.7, 8.39], [2.46, 6.73, 8.69], [2.95, 9.45, 8.69], [4.04, 8.17, 10.35], [1.36, 5.44, 10.35], [4.43, 5.73, 10.34], [0.97, 8.44, 10.34], [2.91, 9.5, 11.96], [2.49, 6.78, 11.96], [4.05, 5.66, 12.26], [1.35, 8.38, 12.26], [5.19, 7.2, 12.5], [0.21, 9.92, 12.5], [4.01, 8.56, 13.97], [1.39, 5.84, 13.97], [3.71, 5.54, 14.16], [1.69, 8.26, 14.16], [4.39, 8.26, 16.2], [1.01, 5.54, 16.2], [4.09, 5.84, 16.39], [1.31, 8.56, 16.39], [2.91, 9.92, 17.86], [2.49, 7.2, 17.86], [4.05, 8.38, 18.1], [1.35, 5.66, 18.1], [5.19, 6.78, 18.4], [0.21, 9.5, 18.4], [1.35, 8.15, 20.0], [4.06, 5.43, 19.97], [1.76, 5.7, 19.95], [3.66, 8.54, 20.03], [0.22, 9.44, 21.65], [5.17, 6.78, 21.47], [1.37, 5.71, 21.89], [4.1, 8.28, 21.97], [2.51, 7.24, 22.0], [2.86, 9.92, 22.42], [1.43, 8.4, 23.7], [4.18, 5.56, 23.53], [1.06, 5.87, 23.64], [4.46, 7.82, 23.88], [4.66, 3.4, 43.51], [3.53, 5.21, 43.87], [0.62, 5.21, 43.81], [2.03, 5.21, 42.32], [3.21, 3.4, 42.06], [0.59, 3.4, 41.99], [5.21, 3.4, 40.06], [4.28, 5.21, 40.07], [1.56, 5.21, 40.24], [2.6, 5.21, 38.42], [3.61, 3.4, 38.42], [0.91, 3.4, 38.42], [5.28, 3.39, 36.64], [4.28, 5.2, 36.63], [1.57, 5.2, 36.64], [2.6, 5.21, 34.85], [3.61, 3.4, 34.85], [0.91, 3.4, 34.85], [5.28, 3.39, 33.07], [4.28, 5.2, 33.07], [1.57, 5.2, 33.07], [2.6, 5.21, 31.29], [3.61, 3.4, 31.29], [0.91, 3.4, 31.29], [5.24, 3.46, 29.61], [4.26, 5.24, 29.58], [1.58, 5.23, 29.46], [2.23, 5.19, 27.4], [3.46, 3.45, 27.62], [0.75, 3.32, 27.82], [4.95, 3.36, 26.13], [4.05, 5.33, 25.79], [1.31, 4.5, 25.77], [4.66, 7.02, 43.51], [3.53, 8.83, 43.87], [0.62, 8.83, 43.81], [2.03, 8.83, 42.32], [3.21, 7.02, 42.06], [0.59, 7.02, 41.99], [5.21, 7.02, 40.06], [4.28, 8.83, 40.07], [1.56, 8.83, 40.24], [2.6, 8.83, 38.42], [3.61, 7.02, 38.42], [0.91, 7.02, 38.42], [5.28, 7.02, 36.64], [4.28, 8.83, 36.63], [1.57, 8.82, 36.64], [2.6, 8.83, 34.85], [3.61, 7.02, 34.85], [0.91, 7.02, 34.85], [5.28, 7.02, 33.07], [4.28, 8.83, 33.07], [1.57, 8.82, 33.07], [2.6, 8.83, 31.29], [3.61, 7.02, 31.29], [0.91, 7.02, 31.29], [5.3, 6.97, 29.54], [4.28, 8.79, 29.42], [1.56, 8.7, 29.49], [2.51, 9.04, 27.72], [3.25, 7.11, 27.45], [0.58, 6.69, 27.57], [4.78, 7.36, 26.07], [3.98, 9.27, 26.1], [1.14, 8.75, 25.96], [4.66, 10.64, 43.51], [3.53, 1.58, 43.87], [0.62, 1.59, 43.81], [2.03, 1.58, 42.32], [3.21, 10.64, 42.06], [0.59, 10.65, 41.99], [5.21, 10.65, 40.06], [4.28, 1.59, 40.07], [1.56, 1.58, 40.24], [2.6, 1.59, 38.42], [3.61, 10.65, 38.42], [0.91, 10.65, 38.42], [5.28, 10.64, 36.64], [4.28, 1.58, 36.63], [1.57, 1.58, 36.64], [2.6, 1.59, 34.85], [3.61, 10.65, 34.85], [0.91, 10.65, 34.85], [5.28, 10.64, 33.07], [4.28, 1.58, 33.07], [1.57, 1.58, 33.07], [2.6, 1.59, 31.29], [3.61, 10.65, 31.29], [0.91, 10.65, 31.29], [5.17, 10.71, 29.56], [4.29, 1.66, 29.65], [1.57, 1.59, 29.53], [2.42, 1.64, 27.64], [3.46, 10.78, 28.12], [0.95, 10.68, 27.78], [0.15, 10.71, 25.95], [4.09, 1.37, 26.02], [1.31, 1.67, 25.87]], "largest_force_eV_per_A": 0.011}, "run_times": ["structure search with the learned potential PET-MAD and D3 (195 atoms): 505 s on 16 vCPUs (AMD EPYC).", "r²SCAN+rVV10 potentials and edges of a bulk crystal in our DFT code, 2 runs (6 to 24 atoms): 4 to 9 s each on 16 vCPUs (AMD EPYC).", "HSE06 band edges of a bulk crystal in our DFT code (24 atoms): 19 s on 60 vCPUs (AMD EPYC).", "HSE06 band edges of a bulk crystal in our DFT code (6 atoms): 6 s on 16 vCPUs (AMD EPYC).", "r²SCAN+rVV10 relaxation of a slab in our DFT code, 3 runs (96 to 195 atoms): 70 to 494 s each on 16 vCPUs (Intel Xeon).", "r²SCAN+rVV10 single point of a slab in our DFT code, 3 runs (96 to 195 atoms): 41 to 308 s each on 16 vCPUs (Intel Xeon)."]}